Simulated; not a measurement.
{"formula": "Cs5AgPoO2", "space_group": "P4/mmm", "property": "band gap", "method": {"name": "HSE06, without phonons or spin–orbit coupling, but for the values that name the coupling", "program": "dft", "known_error": "We have no test against measurement on compounds of Po or At, and in our tests on 56 of Tl, Pb or Bi, HSE06 without spin–orbit coupling missed the measured gap by 0.5 eV on average, and was usually too wide."}, "notes": ["The change that spin–orbit coupling makes to the gap is from HSE06 made self-consistent with it.", "In our tests on 16 gaps under 4 eV, HSE06 with the coupling was 0.2 eV narrower than measured on average, and it can be 1 eV narrower in an ionic crystal.", "The remaining notes are on the crystal's structure and ground state.", "Nearly all the compounds of Po from which the hull is built are copies of like elements' compounds, so a missing competing phase is likelier than usual."], "structure": {"cell": {"a": 5.939, "c": 9.857}, "sites": [["Cs", "1a", 0, 0, 0], ["Cs", "4i", 0, 0.5, 0.2696], ["Ag", "1b", 0, 0, 0.5], ["Po", "1c", 0.5, 0.5, 0], ["O", "2g", 0, 0, 0.2963]], "relaxed_in": "r²SCAN+rVV10", "starting_structure": "a guess, made by putting other elements into another crystal's structure, with its cell estimated from like compounds, by learned potentials and a fit to DFT's volumes"}, "values": {"band_gap_eV": 2.11, "gap_type": "indirect, but nearly direct", "valence_top_at": "Z", "conduction_bottom_at": "Γ", "least_direct_gap_eV": 2.14, "least_direct_gap_at": "Γ", "band_gap_with_spin_orbit_eV": 1.8, "least_direct_gap_with_spin_orbit_eV": 1.81}, "ground_state": {"method": "r²SCAN+rVV10", "program": "dft", "energy_above_hull_meV_per_atom": 11, "band_gap_eV": 1.15, "band_gap_with_spin_orbit_eV": 1.13, "magnetic_order": "none"}, "run_times": {"this_property": ["HSE06 single point with band energies (9 atoms, 75 k-points, bands at 3 k-points): 18 s on 16 vCPUs (AMD EPYC).", "HSE06 single point (9 atoms, 18 k-points): 13 s on 16 vCPUs (Intel Xeon).", "HSE06+SOC single point (9 atoms, 18 k-points): 90 s on 16 vCPUs (AMD EPYC).", "Together these used 32 vCPU-minutes."]}}